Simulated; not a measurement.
{"title": "Ordered monolayers of R–CH=CH₂ (R = ethyl) on Si(111), with one H on each top Si atom", "method": "Plane-wave PAW DFT in VASP 6.6.1, at 0 K with no vibrations. rev-vdW-DF2 relaxed the structures, and r²SCAN+rVV10, optB88-vdW and BEEF-vdW are single points on those. The three vdW-DFs use VASP's recommended PAW datasets at 500 eV, and r²SCAN+rVV10 harder ones at 600 eV. The single points have real-space projectors, a dipole correction and on a metal a finer mesh of k-points than the relaxations. Smearing is Gaussian, of 0.15 eV on a metal and otherwise 0.03, and energies are extrapolated to none. At each density, rigid molecules with extended chains were packed from random starts, the learned potential PET-MAD-S with D3 relaxed and varied the best of those, and DFT relaxed the lowest few. The free molecule is the lowest of up to four conformers, with its chain extended.", "known_errors": "This kind of calculation missed our marks against measured monolayers, each of which was compared at its measured density, or else at the one with the lowest energy per molecule. For 33 layers the change of work function was off by 0.5 to 0.6 eV (69 to 87%, by the functional), mostly too negative, which is about as poor as guessing one value. Only 8 of those were measured from a clean face, and there rev-vdW-DF2 was off by 0.4 eV (56%). The tilts of 22 were off by 23° (109%), mostly too large. The thicknesses of 13 were off by 18%, and the densities of 18 by 19%, both mostly too small. The energies are unchecked. A second, harder search of 55 random layers found a packing over 0.1 eV lower for 3 of them, by up to 0.3 eV (16%). It moved their changes of work function, which depend strongly on the packing, by about 0.14 eV (12%) on average, and by up to 1.6 eV. Finer k-points moved 16 layers' energies by at most 0.02 eV (0.3% on average). The layer is a perfect crystal with at most three molecules in its cell, on a flat face. So small a cell can space the heads unevenly, which overstates a layer's crowding. A real layer has disordered chains, domains and pinholes, and may rebuild the face, as thiolates do on Cu, Ag and Au by binding adatoms. The search started from the stated form of the head, with acidic protons free to move, so another form may be lower. No barrier to forming the layer, or to its falling apart, was calculated. The energies leave out the entropy that a gas loses on binding, and any solvent, so they don't by themselves say which density forms. ", "face": {"name": "Si(111), with one H on each top Si atom", "made": "The slab was cut from the bulk crystal, with 3 bilayers and an H-capped back. The lowest bilayer and its H are held. It keeps the lattice constants of r²SCAN+rVV10, and was relaxed again in each layer's own cell."}, "molecule": {"formula": "C₄H₈", "smiles": "C=CCC", "R": "ethyl"}, "equation": "Si–H* + R–CH=CH₂ → Si–CH₂CH₂R*", "notation": "* marks what is on the face, and a negative energy is downhill from the clean face and the gas. A tilt is from the face's normal, and the thickness runs from the clean face's highest atom to each molecule's highest, both other than H, and is averaged over the cell's molecules. The change of work function is that of the vacuum level over the face, against that under the slab. It leaves out band bending.", "layers": [{"molecules_per_nm²": 5.21, "area_per_molecule_Å²": 19.2, "molecules_in_the_cell": 2, "k_points": "2×5", "energy_of_the_equation_per_molecule_eV": {"rev-vdW-DF2": -1.48, "r²SCAN+rVV10": -1.57, "optB88-vdW": -1.55, "BEEF-vdW": -1.13}, "energy_per_area_in_rev-vdW-DF2_eV_per_nm²": -7.7, "change_of_work_function_eV": {"rev-vdW-DF2": -0.91, "r²SCAN+rVV10": -0.91, "optB88-vdW": -0.91, "BEEF-vdW": -0.91}, "thickness_Å": 5.0, "each_molecule's_bonds_to_the_face_Å": ["C–Si 1.92", "C–Si 1.93"], "packings_relaxed_with_the_potential": 80, "DFT's_other_packings_above_it_eV_per_molecule": [0.01, 0.18]}, {"molecules_per_nm²": 3.91, "area_per_molecule_Å²": 25.6, "molecules_in_the_cell": 2, "k_points": "3×3", "energy_of_the_equation_per_molecule_eV": {"rev-vdW-DF2": -1.55, "r²SCAN+rVV10": -1.63, "optB88-vdW": -1.61, "BEEF-vdW": -1.27}, "energy_per_area_in_rev-vdW-DF2_eV_per_nm²": -6.1, "change_of_work_function_eV": {"rev-vdW-DF2": -0.72, "r²SCAN+rVV10": -0.73, "optB88-vdW": -0.73, "BEEF-vdW": -0.72}, "thickness_Å": 4.9, "each_molecule's_bonds_to_the_face_Å": ["C–Si 1.92", "C–Si 1.92"], "packings_relaxed_with_the_potential": 80, "DFT's_other_packings_above_it_eV_per_molecule": [0.0, 0.03]}, {"molecules_per_nm²": 3.13, "area_per_molecule_Å²": 32.0, "molecules_in_the_cell": 2, "k_points": "2×3", "energy_of_the_equation_per_molecule_eV": {"rev-vdW-DF2": -1.51, "r²SCAN+rVV10": -1.59, "optB88-vdW": -1.56, "BEEF-vdW": -1.28}, "energy_per_area_in_rev-vdW-DF2_eV_per_nm²": -4.7, "change_of_work_function_eV": {"rev-vdW-DF2": -0.63, "r²SCAN+rVV10": -0.64, "optB88-vdW": -0.63, "BEEF-vdW": -0.62}, "thickness_Å": 4.9, "each_molecule's_bonds_to_the_face_Å": ["C–Si 1.91", "C–Si 1.91"], "packings_relaxed_with_the_potential": 80, "DFT's_other_packings_above_it_eV_per_molecule": [0.0, 0.01]}], "between_the_densities": {"molecules_per_nm²_with_the_lowest_energy_per_molecule": {"rev-vdW-DF2": 3.91, "r²SCAN+rVV10": 3.91, "optB88-vdW": 3.91, "BEEF-vdW": 3.13}, "one_density_is_within_0.05_eV_of_the_lowest_in_every_method": true, "energy_of_each_added_molecule_eV": {"from 3.13 to 3.91 per nm²": {"rev-vdW-DF2": -1.7, "r²SCAN+rVV10": -1.8, "optB88-vdW": -1.8, "BEEF-vdW": -1.2}, "from 3.91 to 5.21 per nm²": {"rev-vdW-DF2": -1.3, "r²SCAN+rVV10": -1.4, "optB88-vdW": -1.4, "BEEF-vdW": -0.7}}, "note": "An added molecule's energy is a small difference between two layers, which magnifies their errors several times."}, "structure_of_one_layer": {"molecules_per_nm²": 3.91, "cell_Å": [[7.687, 0.0, 0.0], [3.844, 6.657, 0.0], [0.0, 0.0, 36.0]], "atoms_Å": ["Si 5.77 1.11 2.50 held", "H 5.77 1.11 1.00 held", "Si 3.84 0.00 3.28 held", "Si -0.00 0.01 5.63", "Si 9.61 5.55 6.40", "Si 5.76 5.57 8.74", "Si 3.84 4.46 9.52", "H 3.83 4.57 11.02", "Si 7.69 4.44 2.50 held", "H 7.69 4.44 1.00 held", "Si 5.77 3.33 3.28 held", "Si 1.92 3.32 5.64", "Si 7.69 2.22 6.46", "Si 3.84 2.21 8.83", "Si 1.92 1.09 9.61", "Si 1.92 1.11 2.50 held", "H 1.92 1.11 1.00 held", "Si 0.00 0.00 3.28 held", "Si 3.84 0.01 5.63", "Si 5.76 5.55 6.40", "Si 9.61 5.56 8.74", "Si 7.68 4.46 9.52", "H 7.68 4.56 11.03", "Si 3.84 4.44 2.50 held", "H 3.84 4.44 1.00 held", "Si 1.92 3.33 3.28 held", "Si 5.77 3.32 5.64", "Si 3.85 2.22 6.46", "Si 7.68 2.21 8.83", "Si 5.76 1.08 9.61", "C 1.95 0.93 11.52", "C 1.63 2.24 12.26", "C 1.84 2.16 13.77", "C 1.54 3.50 14.45", "H 2.96 0.56 11.80", "H 1.25 0.13 11.82", "H 2.25 3.06 11.86", "H 0.59 2.53 12.05", "H 1.21 1.36 14.19", "H 2.89 1.86 13.98", "H 0.49 3.79 14.30", "H 1.72 3.45 15.54", "H 2.17 4.30 14.04", "C 5.80 0.93 11.52", "C 5.48 2.24 12.26", "C 5.69 2.17 13.77", "C 5.38 3.51 14.45", "H 6.80 0.57 11.80", "H 5.09 0.13 11.82", "H 6.10 3.06 11.86", "H 4.44 2.54 12.05", "H 5.04 1.37 14.19", "H 6.72 1.86 13.98", "H 4.33 3.81 14.28", "H 5.55 3.47 15.53", "H 6.02 4.31 14.03"]}, "run_times": ["rev-vdW-DF2 relaxation of a molecule in VASP, with the learned potential PET-MAD-S choosing the steps, 2 runs (12 atoms): 174 to 209 s each on 32 vCPUs (AMD EPYC).", "single points of a molecule in VASP, in rev-vdW-DF2, optB88-vdW, BEEF-vdW (12 atoms): 197 s on 32 vCPUs (AMD EPYC).", "single points of a molecule in VASP, in r²SCAN+rVV10 (12 atoms): 219 s on 32 vCPUs (AMD EPYC).", "search over packings with the learned potential PET-MAD-S and D3, 3 runs (48 to 64 atoms): 174 to 409 s each on 32 vCPUs (AMD EPYC, Intel Xeon).", "rev-vdW-DF2 relaxation in VASP, with the learned potential PET-MAD-S choosing the steps, 11 runs (24 to 48 atoms): 125 to 319 s each on 16 vCPUs (AMD EPYC, Intel Xeon).", "single points in VASP, in rev-vdW-DF2, optB88-vdW, BEEF-vdW, 4 runs (24 to 48 atoms): 253 to 509 s each on 16 vCPUs (AMD EPYC).", "single points in VASP, in r²SCAN+rVV10, 6 runs (24 to 64 atoms): 160 to 566 s each on 32 vCPUs (AMD EPYC, Intel Xeon).", "single points in VASP, in rev-vdW-DF2, with spin (48 atoms): 332 s on 16 vCPUs (AMD EPYC).", "rev-vdW-DF2 relaxation in VASP, with the learned potential PET-MAD-S choosing the steps, 6 runs (56 to 64 atoms): 140 to 362 s each on 32 vCPUs (AMD EPYC, Intel Xeon).", "single points in VASP, in rev-vdW-DF2, optB88-vdW, BEEF-vdW, 2 runs (56 to 64 atoms): 258 to 461 s each on 32 vCPUs (Intel Xeon).", "single points in VASP, in rev-vdW-DF2, with spin, 2 runs (56 to 64 atoms): 206 to 235 s each on 32 vCPUs (Intel Xeon)."]}